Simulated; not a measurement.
{"material": "Cmcm CaAg(010) on I222 Ag₂BaSnSe₄(010)", "family": "metals on semiconductors and insulators", "design": {"substrate": "Ag2BaSnSe4", "film": "CaAg", "fit": 1}, "method": "One abrupt interface between two stoichiometric slabs in vacuum, at 0 K, with the film strained to the substrate. Indices are on the axes of each space group's standard setting. Each crystal was relaxed beforehand in r²SCAN+rVV10 in VASP. The learned potential PET-MAD ranked its faces and endings, and with D3 chose the arrangement, and but for magnetic metals and some other magnets set the film's thinning and inner displacements and each slab's far face, which DFT holds as they are. r²SCAN+rVV10 in our DFT code (PAW, 480 eV, dipole correction) relaxed up to 6 Å on each side of the interface, and the same atoms of each slab alone, for up to three pairs of endings. The values are those of the pair with the highest work of separation less the cost of its two cuts, which is the potential's less what the bare slabs gain in DFT. Band edges are those of the unstrained bulk crystals in HSE06, plus any spin–orbit shift from r²SCAN in VASP, lined up by the atoms' potentials in each slab's middle, and followed to the interface along any field there.", "check_against_measurements": {"summary": "The barriers were compared with published measurements on 249 pairs, whatever face was measured and with a pair's two barriers related by its measured gap, and were 0.45 eV off for electrons and 0.53 for holes (root mean square), with the largest misses on wide gaps. Their differences between two substrates under one metal beat predicting none, though for electrons only narrowly without the gaps of over 5 eV, but those between two metals on one substrate didn't: they were 0.44 eV off against 0.38, though 70% of those measured at 0.2 eV or more had the right sign. The works were compared with those of 62 pairs, mostly from liquid drops on ceramics or glass and then raised by 28% (the median by which the solid metals' calculated surface energies exceed their liquids' measured surface tensions), and were 0.76 J/m² too high on average, most of all on nitrides, SiC and diamond, and their differences were worse than predicting none (1.04 against 0.54 J/m²). The dipole is unchecked. Where two metals' barriers were calculated to differ by 0.65 eV or more, the measured difference was typically a third of that, so a ranking of metals is the calculation's, and may not hold in real contacts. The 25 electron barriers that were calculated at 0.6 eV or less, with 1.5 eV or more for holes, were 0.5 eV too low on average. About a fifth of the library was added after this comparison: most of its magnets, ordered alloys and semimetals, every crystal of over 24 atoms, and those with Pr, Nd or a noble gas. Eleven electron barriers with those metals, seven of them Cr's, were then 0.77 eV off, or 0.43 without Cr on BN, which was 2.2 eV too low. Three more were stopped unfinished.", "properties": {"electron barrier": {"bar": "missed, with an error in a change of substrate of 0.63 eV, against a bar of 0.40 and 1.31 for predicting no change", "least_change_taken_as_resolved": "0.65 eV"}, "hole barrier": {"bar": "missed, with an error in a change of substrate of 0.80 eV, against a bar of 0.40 and 1.71 for predicting no change", "least_change_taken_as_resolved": "0.8 eV"}}, "failed": {"a barrier's change between two metals on one substrate": "an error of 0.44 eV, against a bar of 0.40 and 0.38 for predicting no change", "work of separation": "an error in a change of 1.04 J/m², against a bar of 0.45 and 0.54 for predicting no change"}}, "known_limit": "Against measurements of liquid metals on crystals with a gap, this method's works of separation did worse than predicting no change. They are those of ideal, clean faces, and can be many times the measured ones, above all on diamond, SiC and nitrides.", "warnings": ["Nothing tests how far the two crystals would react in time, or whether this interface could be grown. Other faces, endings or oxygen contents can give very different values."], "caution": "Some of these results are doubtful; see the notes after them.", "substrate": {"formula": "Ag2BaSnSe4", "space_group": "I222", "lattice_lengths_A": [7.139, 7.479, 8.349], "face": "(010)", "cells_in_the_ending": 1, "outer_planes_before_relaxing": "Se₂, Ag₂BaSn at 1.5 Å, Se₂ at 3.0 Å", "on_the_relaxed_bare_face": "each element's outermost atom lies at a depth of 0.0 Å for Se, 1.4 Å for Sn, 1.6 Å for Ag and 1.7 Å for Ba", "hse06_gap_eV": 0.87, "r2scan_rvv10_gap_without_spin_orbit_coupling_eV": 0.39, "spin_orbit_coupling_included": true, "bare_ionisation_energy_eV": 5.06, "bare_electron_affinity_eV": 4.18}, "film": {"formula": "CaAg", "space_group": "Cmcm", "lattice_lengths_A": [3.979, 11.276, 4.695], "face": "(010)", "cells_in_the_ending": 1, "outer_planes_before_relaxing": "Ca, Ag at 0.8 Å, Ag at 2.4 Å", "on_the_relaxed_bare_face": "each element's outermost atom lies at a depth of 0.0 Å for Ca and 0.7 Å for Ag", "note": "The lattice lengths are the unstrained crystal's, and the bare levels the strained film's.", "bare_work_function_eV": 2.59}, "fit": "6 cells of CaAg(010) on 2 of Ag₂BaSnSe₄(010), with [100] along [001], in 119.2 Å² and 168 atoms; the film is strained by +4.9% and +1.4% in the plane and −2.6% along its normal", "values": {"electron_barrier_eV": 0.04, "hole_barrier_eV": 0.84, "work_of_separation_J_per_m2": 1.19, "shortest_distance_across_A": 2.79, "interface_dipole_eV": -1.63}, "standard_errors": {"electron_barrier_eV": 0.2, "hole_barrier_eV": 0.2, "interface_dipole_eV": 0.2}, "definitions": {"electron_barrier_eV": "The substrate's conduction edge less the Fermi level.", "hole_barrier_eV": "The Fermi level less the substrate's valence edge.", "work_of_separation_J_per_m2": "The energy to part the interface into two relaxed slabs, with the film still strained.", "shortest_distance_across_A": "The shortest distance between an atom of the substrate and one of the film.", "interface_dipole_eV": "How far joining raises the film's levels against the substrate's, from where a common vacuum level puts them.", "standard_errors": "Rough allowances for tied endings, a field in a slab, charge in r²SCAN's bands or a semimetal's gap on the k-mesh. They aren't statistical, and leave out the method's own error."}, "search": ["the learned potential PET-MAD, with D3's dispersion, relaxed 32 placings, and has a work of separation of 1.24 J/m² for this one", "Ag₂BaSnSe₄ ends, before relaxing and in one cell of its face, in Se₂, Ag₂BaSn at 1.5 Å, Se₂ at 3.0 Å", "CaAg ends, before relaxing and in one cell of its face, in Ca, Ag at 0.8 Å, Ag at 2.4 Å"], "other_endings": [], "bonding": "shortest distance across 2.79 Å (Ca–Se, the film's atom first); contacts within 1.17 times their covalent radii and 0.7 Å of both atoms' shortest: Ca–Se 6.7 per nm² at 2.79–3.07 Å, Ag–Se 2.5 per nm² at 2.81–2.97 Å, Ca–Sn 1.7 per nm² at 3.33–3.47 Å, Ca–Ag 0.8 per nm² at 3.50 Å", "structure": {"cell_A": [[0.0, 8.349, 0.0], [-14.278, 0.0, 0.0], [0.0, 0.0, 51.2]], "symbols": "Se Se Ag Ag Ba Sn Se Se Se Se Ag Ag Ba Sn Se Se Se Se Ag Ag Ba Sn Se Se Se Se Ag Ag Ba Sn Se Se Se Se Ag Ag Ba Sn Se Se Se Se Ag Ag Ba Sn Se Se Se Se Ag Ag Ba Sn Se Se Se Se Ag Ag Ba Sn Se Se Se Se Ag Ag Ba Sn Se Se Se Se Ag Ag Ba Sn Se Se Se Se Ag Ag Ba Sn Se Se Se Se Ag Ag Ba Sn Se Se Ca Ag Ag Ca Ca Ag Ag Ca Ca Ag Ag Ca Ca Ag Ag Ca Ca Ag Ag Ca Ca Ag Ag Ca Ca Ag Ag Ca Ca Ag Ag Ca Ca Ag Ag Ca Ca Ag Ag Ca Ca Ag Ag Ca Ca Ag Ag Ca Ca Ag Ag Ca Ca Ag Ag Ca Ca Ag Ag Ca Ca Ag Ag Ca Ca Ag Ag Ca Ca Ag Ag Ca", "substrate_atoms": 96, "positions_from_the_learned_potential_A": [[-5.74, 6.73, 6.81], [-1.39, 1.61, 6.81], [-3.4, 1.45, 8.35], [-3.73, 6.89, 8.35], [-7.14, 4.17, 8.46], [-7.13, 0.0, 8.17], [-1.54, 6.92, 9.68], [-5.59, 1.43, 9.67], [-2.1, 2.71, 10.63], [-5.04, 5.64, 10.63], [-7.14, 5.67, 12.09], [-7.14, 2.68, 12.09], [-3.57, 0.0, 12.09], [-3.57, 4.17, 12.09], [-5.03, 2.72, 13.56], [-2.1, 5.63, 13.56], [-5.67, 6.9, 14.35], [-1.46, 1.45, 14.35], [-3.57, 1.49, 15.82], [-3.57, 6.86, 15.82], [-7.14, 4.17, 15.82], [-7.14, 0.0, 15.82], [-1.46, 6.9, 17.3], [-5.67, 1.45, 17.3], [-2.1, 2.72, 18.09], [-5.03, 5.63, 18.09], [-7.14, 5.67, 19.56], [-7.14, 2.68, 19.56], [-3.57, 0.0, 19.56], [-3.57, 4.17, 19.56], [-5.03, 2.72, 21.04], [-2.1, 5.63, 21.04], [-5.67, 6.9, 21.82], [-1.46, 1.45, 21.82], [-3.6, 1.49, 23.22], [-3.52, 6.78, 23.24], [-7.15, 4.18, 23.24], [-7.13, 0.02, 23.28], [-1.41, 6.79, 24.77], [-5.66, 1.53, 24.72], [-2.05, 2.82, 25.79], [-5.09, 5.38, 25.77], [-14.14, 6.22, 27.23], [-14.25, 3.1, 27.19], [-3.61, 8.27, 26.59], [-3.36, 4.3, 27.46], [-4.87, 2.18, 28.65], [-1.25, 7.66, 28.81], [-12.88, 6.73, 6.81], [-8.53, 1.61, 6.81], [-10.54, 1.45, 8.35], [-10.86, 6.89, 8.35], [-14.28, 4.17, 8.46], [-14.27, 0.0, 8.17], [-8.68, 6.92, 9.68], [-12.73, 1.43, 9.67], [-9.23, 2.71, 10.63], [-12.18, 5.64, 10.63], [0.0, 5.67, 12.09], [0.0, 2.68, 12.09], [-10.71, 0.0, 12.09], [-10.71, 4.17, 12.09], [-12.17, 2.72, 13.56], [-9.24, 5.63, 13.56], [-12.81, 6.9, 14.35], [-8.6, 1.45, 14.35], [-10.71, 1.49, 15.82], [-10.71, 6.86, 15.82], [0.0, 4.17, 15.82], [0.0, 0.0, 15.82], [-8.6, 6.9, 17.3], [-12.81, 1.45, 17.3], [-9.24, 2.72, 18.09], [-12.17, 5.63, 18.09], [0.0, 5.67, 19.56], [0.0, 2.68, 19.56], [-10.71, 0.0, 19.56], [-10.71, 4.17, 19.56], [-12.17, 2.72, 21.04], [-9.24, 5.63, 21.04], [-12.81, 6.9, 21.82], [-8.6, 1.45, 21.82], [-10.77, 1.51, 23.22], [-10.81, 6.76, 23.39], [-14.25, 4.19, 23.29], [-14.26, 0.01, 23.3], [-8.6, 6.85, 24.72], [-12.84, 1.57, 24.74], [-8.97, 2.96, 25.82], [-11.97, 5.7, 26.0], [-7.21, 6.15, 27.02], [-6.65, 3.22, 26.97], [-10.58, 0.27, 26.64], [-10.08, 4.51, 27.58], [-12.06, 2.73, 28.38], [-8.38, 7.67, 28.76], [-9.77, 5.39, 44.39], [-7.39, 3.31, 43.66], [-9.77, 3.31, 42.11], [-7.4, 5.39, 41.36], [-9.78, 3.31, 38.99], [-7.4, 5.39, 38.23], [-9.78, 1.22, 36.66], [-7.4, 3.31, 35.9], [-9.75, 5.4, 33.49], [-7.38, 3.35, 32.71], [-9.74, 3.36, 31.18], [-7.17, 1.34, 30.24], [-5.01, 5.39, 44.39], [-2.63, 3.31, 43.66], [-5.01, 3.31, 42.11], [-2.64, 5.39, 41.36], [-5.02, 3.31, 38.99], [-2.64, 5.39, 38.23], [-5.02, 1.22, 36.66], [-2.64, 3.31, 35.9], [-5.05, 5.41, 33.53], [-2.67, 3.37, 32.79], [-4.98, 3.49, 31.21], [-2.61, 1.29, 30.38], [-0.26, 5.39, 44.39], [-12.15, 3.31, 43.66], [-0.25, 3.31, 42.11], [-12.16, 5.39, 41.36], [-0.26, 3.31, 38.99], [-12.16, 5.39, 38.23], [-0.26, 1.22, 36.66], [-12.16, 3.31, 35.9], [-0.24, 5.41, 33.58], [-12.12, 3.38, 32.78], [-0.3, 3.34, 31.35], [-12.32, 1.15, 30.62], [-9.77, 1.22, 44.39], [-7.39, 7.48, 43.66], [-9.77, 7.49, 42.11], [-7.4, 1.22, 41.36], [-9.78, 7.48, 38.99], [-7.4, 1.22, 38.23], [-9.78, 5.4, 36.66], [-7.4, 7.48, 35.9], [-9.77, 1.21, 33.47], [-7.42, 7.52, 32.73], [-9.85, 7.44, 31.11], [-7.4, 5.45, 30.23], [-5.01, 1.22, 44.39], [-2.63, 7.48, 43.66], [-5.01, 7.49, 42.11], [-2.64, 1.22, 41.36], [-5.02, 7.48, 38.99], [-2.64, 1.22, 38.23], [-5.02, 5.4, 36.66], [-2.64, 7.48, 35.9], [-5.03, 1.29, 33.52], [-2.63, 7.53, 32.83], [-4.99, 7.45, 31.3], [-2.52, 5.54, 30.34], [-0.26, 1.22, 44.39], [-12.15, 7.48, 43.66], [-0.25, 7.49, 42.11], [-12.16, 1.22, 41.36], [-0.26, 7.48, 38.99], [-12.16, 1.22, 38.23], [-0.26, 5.4, 36.66], [-12.16, 7.48, 35.9], [-0.25, 1.2, 33.58], [-12.11, 7.31, 32.73], [-0.21, 7.42, 31.32], [-12.3, 5.14, 30.1]], "relaxed_positions_A": [[-5.74, 6.73, 6.81], [-1.39, 1.61, 6.81], [-3.4, 1.45, 8.35], [-3.73, 6.89, 8.35], [-7.14, 4.17, 8.46], [-7.13, 0.0, 8.17], [-1.54, 6.92, 9.68], [-5.59, 1.43, 9.67], [-2.1, 2.71, 10.63], [-5.04, 5.64, 10.63], [-7.14, 5.67, 12.09], [-7.14, 2.68, 12.09], [-3.57, 0.0, 12.09], [-3.57, 4.17, 12.09], [-5.03, 2.72, 13.56], [-2.1, 5.63, 13.56], [-5.67, 6.9, 14.35], [-1.46, 1.45, 14.35], [-3.57, 1.49, 15.82], [-3.57, 6.86, 15.82], [-7.14, 4.17, 15.82], [-7.14, 0.0, 15.82], [-1.46, 6.9, 17.3], [-5.67, 1.45, 17.3], [-2.1, 2.72, 18.09], [-5.03, 5.63, 18.09], [-7.14, 5.67, 19.56], [-7.14, 2.68, 19.56], [-3.57, 0.0, 19.56], [-3.57, 4.17, 19.56], [-5.03, 2.72, 21.04], [-2.1, 5.63, 21.04], [-5.67, 6.9, 21.82], [-1.46, 1.45, 21.82], [-3.57, 1.51, 23.26], [-3.55, 6.77, 23.25], [-7.17, 4.17, 23.28], [-7.14, 0.0, 23.29], [-1.44, 6.81, 24.73], [-5.68, 1.5, 24.71], [-2.11, 2.74, 25.72], [-5.03, 5.29, 25.65], [-13.96, 6.56, 27.17], [-14.31, 2.77, 27.12], [-3.67, 8.21, 26.65], [-3.36, 4.22, 27.46], [-4.88, 2.2, 28.6], [-1.26, 7.67, 28.77], [-12.88, 6.73, 6.81], [-8.53, 1.61, 6.81], [-10.54, 1.45, 8.35], [-10.86, 6.89, 8.35], [-14.28, 4.17, 8.46], [-14.27, 0.0, 8.17], [-8.68, 6.92, 9.68], [-12.73, 1.43, 9.67], [-9.23, 2.71, 10.63], [-12.18, 5.64, 10.63], [0.0, 5.67, 12.09], [0.0, 2.68, 12.09], [-10.71, 0.0, 12.09], [-10.71, 4.17, 12.09], [-12.17, 2.72, 13.56], [-9.24, 5.63, 13.56], [-12.81, 6.9, 14.35], [-8.6, 1.45, 14.35], [-10.71, 1.49, 15.82], [-10.71, 6.86, 15.82], [0.0, 4.17, 15.82], [0.0, 0.0, 15.82], [-8.6, 6.9, 17.3], [-12.81, 1.45, 17.3], [-9.24, 2.72, 18.09], [-12.17, 5.63, 18.09], [0.0, 5.67, 19.56], [0.0, 2.68, 19.56], [-10.71, 0.0, 19.56], [-10.71, 4.17, 19.56], [-12.17, 2.72, 21.04], [-9.24, 5.63, 21.04], [-12.81, 6.9, 21.82], [-8.6, 1.45, 21.82], [-10.73, 1.51, 23.25], [-10.87, 6.79, 23.48], [-14.24, 4.18, 23.38], [-14.27, 0.0, 23.3], [-8.61, 6.85, 24.7], [-12.81, 1.5, 24.75], [-9.02, 2.95, 25.81], [-12.06, 5.66, 25.81], [-6.96, 6.26, 26.95], [-6.68, 3.21, 26.91], [-10.57, 0.22, 26.76], [-10.24, 4.53, 27.51], [-12.14, 2.78, 28.39], [-8.2, 7.61, 28.67], [-9.75, 5.4, 44.44], [-7.37, 3.32, 43.71], [-9.75, 3.32, 42.16], [-7.38, 5.4, 41.41], [-9.76, 3.32, 39.04], [-7.38, 5.4, 38.28], [-9.76, 1.23, 36.71], [-7.38, 3.32, 35.95], [-9.73, 5.42, 33.52], [-7.36, 3.35, 32.73], [-9.73, 3.3, 31.24], [-7.16, 1.31, 30.29], [-4.99, 5.4, 44.44], [-2.61, 3.32, 43.71], [-4.99, 3.32, 42.16], [-2.62, 5.4, 41.41], [-5.0, 3.32, 39.04], [-2.62, 5.4, 38.28], [-5.0, 1.23, 36.71], [-2.62, 3.32, 35.95], [-5.03, 5.43, 33.57], [-2.65, 3.39, 32.8], [-4.97, 3.52, 31.25], [-2.61, 1.29, 30.44], [-0.24, 5.4, 44.44], [-12.13, 3.32, 43.71], [-0.23, 3.32, 42.16], [-12.14, 5.4, 41.41], [-0.24, 3.32, 39.04], [-12.14, 5.4, 38.28], [-0.24, 1.23, 36.71], [-12.14, 3.32, 35.95], [-0.23, 5.42, 33.61], [-12.12, 3.38, 32.81], [-0.29, 3.36, 31.37], [-12.29, 1.18, 30.68], [-9.75, 1.23, 44.44], [-7.37, 7.49, 43.71], [-9.75, 7.5, 42.16], [-7.38, 1.23, 41.41], [-9.76, 7.49, 39.04], [-7.38, 1.23, 38.28], [-9.76, 5.41, 36.71], [-7.38, 7.49, 35.95], [-9.75, 1.2, 33.52], [-7.4, 7.55, 32.73], [-9.82, 7.5, 31.16], [-7.4, 5.48, 30.33], [-4.99, 1.23, 44.44], [-2.61, 7.49, 43.71], [-4.99, 7.5, 42.16], [-2.62, 1.23, 41.41], [-5.0, 7.49, 39.04], [-2.62, 1.23, 38.28], [-5.0, 5.41, 36.71], [-2.62, 7.49, 35.95], [-5.0, 1.29, 33.55], [-2.62, 7.53, 32.84], [-4.97, 7.45, 31.32], [-2.52, 5.55, 30.39], [-0.24, 1.23, 44.44], [-12.13, 7.49, 43.71], [-0.23, 7.5, 42.16], [-12.14, 1.23, 41.41], [-0.24, 7.49, 39.04], [-12.14, 1.23, 38.28], [-0.24, 5.41, 36.71], [-12.14, 7.49, 35.95], [-0.25, 1.21, 33.62], [-12.11, 7.32, 32.79], [-0.21, 7.44, 31.37], [-12.22, 5.18, 30.28]], "largest_force_eV_per_A": 0.044}, "notes_on_the_results": {"warnings": ["The Fermi level has reached r²SCAN's own conduction band, whose carriers hold it back, so the barriers are less sure. The edges are read just behind the relaxed atoms.", "The joined cell has rearranged, moving an atom of Se in Ag₂BaSnSe₄ by 2.2 Å, and another search could end elsewhere.", "The crystals have begun to react or mix, and the values include that. These atoms have lost at least half of their shortest bonds to their own crystal, and are bonded to the other: 1 Se of Ag₂BaSnSe₄ (from Sn to Ag) and 1 Se of Ag₂BaSnSe₄ (from Sn to Ca)."]}, "run_times": ["structure search with the learned potential PET-MAD and D3 (168 atoms): 335 s on 16 vCPUs (AMD EPYC).", "r²SCAN+rVV10 potentials and edges of a bulk crystal in our DFT code (8 atoms): 8 s on 16 vCPUs (AMD EPYC).", "HSE06 band edges of a bulk crystal in our DFT code (8 atoms): 16 s on 16 vCPUs (AMD EPYC).", "r²SCAN+rVV10 relaxation of a slab in our DFT code, 3 runs (72 to 168 atoms): 146 to 1,235 s each on 16 vCPUs (AMD EPYC, Intel Xeon).", "r²SCAN+rVV10 single point of a slab in our DFT code, 3 runs (72 to 168 atoms): 63 to 918 s each on 16 vCPUs (AMD EPYC, Intel Xeon)."]}